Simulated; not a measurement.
{"material": "C2/m As₂Te₃(001) on Pmn2₁ Cu₂CdGeS₄(010)", "family": "junctions of semiconductors and insulators", "design": {"substrate": "Cu2CdGeS4", "film": "As2Te3", "fit": 1}, "method": "One abrupt interface between two stoichiometric slabs in vacuum, at 0 K, with the film strained to the substrate. Indices are on the axes of each space group's standard setting. Each crystal was relaxed beforehand in r²SCAN+rVV10 in VASP. The learned potential PET-MAD ranked its faces and endings, and with D3 chose the arrangement, and but for magnetic metals and some other magnets set the film's thinning and inner displacements and each slab's far face, which DFT holds as they are. r²SCAN+rVV10 in our DFT code (PAW, 480 eV, dipole correction) relaxed up to 6 Å on each side of the interface, and the same atoms of each slab alone, for up to three pairs of endings. The values are those of the pair with the highest work of separation less the cost of its two cuts, which is the potential's less what the bare slabs gain in DFT. Band edges are those of the unstrained bulk crystals in HSE06, plus any spin–orbit shift from r²SCAN in VASP, lined up by the atoms' potentials in each slab's middle, and followed to the interface along any field there.", "check_against_measurements": {"summary": "The valence offsets were compared with published measurements on 103 pairs, whatever face was measured, and the conduction offsets on 40, many of them derived from measured gaps. They were 0.91 and 0.93 eV off (root mean square). Half of the valence offsets were within 0.38 eV, but 19 missed by over 1 eV, and the worst by 3.9 eV. Sorted afterwards, those with a face that is said to be made neutral by a partly filled plane, or with a warning of a field, did no better than predicting no change, and those with a gap of over 6 eV were about 1.2 eV off. The work and the dipole are unchecked. About a fifth of the library was added after this comparison: most of its magnets, ordered alloys and semimetals, every crystal of over 24 atoms, and those with Pr, Nd or a noble gas.", "properties": {"valence offset": {"bar": "missed, with a mean error in a change of 0.92 eV, against a bar of 0.35 and 1.76 for predicting no change", "least_change_taken_as_resolved": "0.95 eV"}, "conduction offset": {"bar": "missed, with a mean error in a change of 0.70 eV, against a bar of 0.35 and 1.42 for predicting no change", "least_change_taken_as_resolved": "0.95 eV"}}}, "known_limit": "Our DFT code often warns that a k-mesh, which is shifted off Γ, lacks the crystal's symmetry. For 107 bulk crystals with that warning, the HSE06 gaps were within 0.1 eV of VASP's. Its effect on the slabs is untested.", "warnings": ["Spin–orbit coupling may close or invert As₂Te₃'s gap, which these edges don't allow for, so they may be out by a few tenths of an eV.", "Nothing tests how far the two crystals would react in time, or whether this interface could be grown. Other faces, endings or oxygen contents can give very different values."], "substrate": {"formula": "Cu2CdGeS4", "space_group": "Pmn2_1", "lattice_lengths_A": [7.665, 6.509, 6.278], "face": "(010)", "cells_in_the_ending": 1, "outer_planes_before_relaxing": "Cu₂S₂, GeS at 1.0 Å, CdS at 1.2 Å", "on_the_relaxed_bare_face": "each element's outermost atom lies at a depth of 0.0 Å for S, 0.7 Å for Cu, 1.1 Å for Ge and 1.3 Å for Cd", "hse06_gap_eV": 1.7, "r2scan_rvv10_gap_without_spin_orbit_coupling_eV": 0.82, "spin_orbit_coupling_included": true, "bare_ionisation_energy_eV": 5.86, "bare_electron_affinity_eV": 4.16}, "film": {"formula": "As2Te3", "space_group": "C2/m", "lattice_lengths_A": [14.653, 4.022, 10.022], "face": "(001)", "cells_in_the_ending": 1, "outer_planes_before_relaxing": "As, Te at 1.0 Å, Te at 1.5 Å, As at 3.0 Å", "on_the_relaxed_bare_face": "each element's outermost atom lies at a depth of 0.0 Å for As and 0.7 Å for Te", "note": "The lattice lengths are the unstrained crystal's, and the bare levels the strained film's.", "hse06_gap_eV": 0.67, "r2scan_rvv10_gap_without_spin_orbit_coupling_eV": 0.57, "spin_orbit_coupling_included": true, "bare_ionisation_energy_eV": 4.97, "bare_electron_affinity_eV": 4.31}, "fit": "3 cells of As₂Te₃(001) on 2 of Cu₂CdGeS₄(010), with [130] along [101], in 96.2 Å² and 218 atoms; the film is strained by +4.6% and +4.1% in the plane and −3.9% along its normal", "values": {"valence_offset_eV": 0.81, "conduction_offset_eV": -0.23, "work_of_separation_J_per_m2": 0.28, "shortest_distance_across_A": 2.46, "interface_dipole_eV": -0.08, "alignment": "straddling (type I), with the lower conduction edge in As₂Te₃ and the higher valence edge in As₂Te₃"}, "standard_errors": {}, "definitions": {"valence_offset_eV": "The film's valence edge less the substrate's.", "conduction_offset_eV": "The film's conduction edge less the substrate's.", "work_of_separation_J_per_m2": "The energy to part the interface into two relaxed slabs, with the film still strained.", "shortest_distance_across_A": "The shortest distance between an atom of the substrate and one of the film.", "interface_dipole_eV": "How far joining raises the film's levels against the substrate's, from where a common vacuum level puts them."}, "search": ["the learned potential PET-MAD, with D3's dispersion, relaxed 32 placings, and has a work of separation of 0.34 J/m² for this one", "Cu₂CdGeS₄ ends, before relaxing and in one cell of its face, in Cu₂S₂, GeS at 1.0 Å, CdS at 1.2 Å", "As₂Te₃ ends, before relaxing and in one cell of its face, in As, Te at 1.0 Å, Te at 1.5 Å, As at 3.0 Å"], "other_endings": [], "bonding": "shortest distance across 2.46 Å (As–Cu, the film's atom first); contacts within 1.17 times their covalent radii and 0.7 Å of both atoms' shortest: As–Cu 2.1 per nm² at 2.46–2.71 Å", "structure": {"cell_A": [[6.278, 7.665, 0.0], [-6.278, 7.665, 0.0], [0.0, 0.0, 67.2]], "symbols": "S S Cu Cu S Ge Cd S S Cd Ge S Cu Cu S S S S Cu Cu S Ge Cd S S Cd Ge S Cu Cu S S S S Cu Cu S Ge Cd S S Cd Ge S Cu Cu S S S S Cu Cu S Ge Cd S S Cd Ge S Cu Cu S S S S Cu Cu S Ge Cd S S Cd Ge S Cu Cu S S S S Cu Cu S Ge Cd S S Cd Ge S Cu Cu S S S S Cu Cu S Ge Cd S S Cd Ge S Cu Cu S S S S Cu Cu S Ge Cd S S Cd Ge S Cu Cu S S As Te Te As Te Te As Te Te As As Te Te As Te Te As Te Te As As Te Te As Te Te As Te Te As As Te Te As Te Te As Te Te As As Te Te As Te Te As Te Te As As Te Te As Te Te As Te Te As As Te Te As Te Te As Te Te As As Te Te As Te Te As Te Te As As Te Te As Te Te As Te Te As", "substrate_atoms": 128, "positions_from_the_learned_potential_A": [[0.84, 1.77, 6.8], [0.84, 5.9, 6.8], [-3.37, 9.55, 7.54], [2.91, 5.77, 7.55], [-2.21, 7.66, 7.66], [-6.22, 7.66, 7.88], [0.11, 3.83, 8.06], [-2.47, 11.5, 8.15], [-5.65, 7.67, 10.08], [-3.1, 7.66, 10.09], [-3.1, 11.5, 10.31], [0.94, 3.83, 10.47], [0.03, 1.89, 11.22], [0.03, 5.79, 11.22], [-2.25, 9.73, 11.36], [4.03, 5.6, 11.36], [0.89, 1.77, 13.35], [0.89, 5.9, 13.35], [-3.12, 9.59, 13.49], [3.16, 5.74, 13.49], [-2.18, 7.66, 14.27], [-6.22, 7.66, 14.44], [0.05, 3.83, 14.58], [-2.49, 11.5, 14.6], [-5.63, 7.66, 16.61], [-3.09, 7.66, 16.63], [-3.08, 11.5, 16.77], [0.96, 3.83, 16.95], [0.02, 1.91, 17.73], [0.02, 5.76, 17.73], [-2.25, 9.73, 17.86], [4.03, 5.6, 17.86], [0.89, 1.77, 19.86], [0.89, 5.9, 19.86], [-3.12, 9.59, 20.0], [3.16, 5.74, 20.0], [-2.18, 7.66, 20.78], [-6.22, 7.66, 20.95], [0.05, 3.83, 21.09], [-2.49, 11.5, 21.11], [-5.63, 7.66, 23.12], [-3.09, 7.66, 23.14], [-3.08, 11.5, 23.28], [0.96, 3.83, 23.46], [0.02, 1.91, 24.24], [0.02, 5.76, 24.24], [-2.25, 9.73, 24.37], [4.03, 5.6, 24.37], [0.88, 1.8, 26.39], [0.87, 5.85, 26.37], [-3.12, 9.62, 26.5], [3.15, 5.75, 26.49], [-2.19, 7.68, 27.23], [-6.22, 7.67, 27.43], [0.07, 3.83, 27.74], [-2.56, 11.53, 27.63], [-5.6, 7.63, 29.62], [-3.04, 7.61, 29.62], [-3.05, 11.47, 29.85], [0.96, 3.66, 30.17], [-0.25, 1.77, 30.62], [-0.17, 5.56, 30.23], [-2.08, 9.68, 30.73], [3.99, 5.58, 30.95], [0.84, 9.44, 6.8], [0.84, 13.56, 6.8], [2.91, 9.55, 7.54], [-3.37, 5.77, 7.55], [4.07, 7.66, 7.66], [0.05, 7.66, 7.88], [0.11, 11.5, 8.06], [-2.47, 3.83, 8.15], [0.63, 7.67, 10.08], [3.18, 7.66, 10.09], [-3.1, 3.83, 10.31], [0.94, 11.5, 10.47], [0.03, 9.55, 11.22], [0.03, 13.45, 11.22], [4.03, 9.73, 11.36], [-2.25, 5.6, 11.36], [0.89, 9.43, 13.35], [0.89, 13.56, 13.35], [3.16, 9.59, 13.49], [-3.12, 5.74, 13.49], [4.1, 7.66, 14.27], [0.06, 7.66, 14.44], [0.05, 11.5, 14.58], [-2.49, 3.83, 14.6], [0.65, 7.66, 16.61], [3.19, 7.66, 16.63], [-3.08, 3.83, 16.77], [0.96, 11.5, 16.95], [0.02, 9.57, 17.73], [0.02, 13.42, 17.73], [4.03, 9.73, 17.86], [-2.25, 5.6, 17.86], [0.89, 9.43, 19.86], [0.89, 13.56, 19.86], [3.16, 9.59, 20.0], [-3.12, 5.74, 20.0], [4.1, 7.66, 20.78], [0.06, 7.66, 20.95], [0.05, 11.5, 21.09], [-2.49, 3.83, 21.11], [0.65, 7.66, 23.12], [3.19, 7.66, 23.14], [-3.08, 3.83, 23.28], [0.96, 11.5, 23.46], [0.02, 9.57, 24.24], [0.02, 13.42, 24.24], [4.03, 9.73, 24.37], [-2.25, 5.6, 24.37], [0.9, 9.44, 26.37], [0.89, 13.56, 26.37], [3.17, 9.62, 26.5], [-3.12, 5.74, 26.49], [4.1, 7.68, 27.24], [0.04, 7.64, 27.4], [-0.03, 11.49, 27.57], [-2.48, 3.86, 27.59], [0.69, 7.51, 29.55], [3.24, 7.56, 29.6], [-3.11, 3.88, 29.74], [0.94, 11.47, 29.95], [0.14, 9.46, 30.56], [-0.21, 13.34, 30.23], [3.82, 9.72, 30.8], [-2.29, 5.58, 30.91], [0.97, 7.86, 60.4], [-1.12, 13.05, 59.62], [-1.12, 8.88, 59.0], [0.96, 13.78, 57.71], [0.97, 11.23, 56.73], [5.16, 7.05, 55.97], [-1.14, 12.16, 54.99], [-1.12, 9.42, 53.56], [0.96, 12.97, 53.14], [0.97, 10.52, 52.14], [5.15, 6.88, 50.93], [-1.13, 12.09, 49.95], [-1.12, 7.97, 49.5], [0.95, 12.9, 48.08], [0.96, 10.33, 47.1], [-1.13, 13.88, 46.38], [-1.14, 11.31, 45.39], [-1.12, 8.58, 43.97], [0.96, 12.13, 43.54], [0.97, 9.67, 42.54], [-1.13, 13.7, 41.33], [-1.13, 11.24, 40.35], [-5.31, 7.12, 39.9], [0.95, 12.05, 38.48], [0.96, 9.51, 37.47], [-1.18, 12.98, 36.76], [-1.15, 10.44, 35.75], [-1.1, 7.72, 34.25], [0.95, 11.37, 33.89], [0.89, 8.97, 32.87], [5.15, 7.86, 60.4], [-3.21, 5.38, 59.62], [3.06, 8.88, 59.0], [-1.14, 6.12, 57.71], [-1.13, 3.57, 56.73], [-3.22, 7.05, 55.97], [-3.23, 4.49, 54.99], [3.06, 9.42, 53.56], [-1.13, 5.31, 53.14], [-1.13, 2.86, 52.14], [-3.22, 6.88, 50.93], [-3.22, 4.42, 49.95], [3.06, 7.97, 49.5], [-1.14, 5.24, 48.08], [-1.13, 2.67, 47.1], [-3.22, 6.22, 46.38], [3.05, 11.31, 45.39], [3.06, 8.58, 43.97], [-1.13, 4.46, 43.54], [-1.13, 2.01, 42.54], [-3.22, 6.03, 41.33], [3.06, 11.24, 40.35], [-1.12, 7.12, 39.9], [-1.14, 4.39, 38.48], [-1.2, 1.82, 37.56], [-3.18, 5.32, 36.76], [3.06, 10.44, 35.69], [3.02, 7.77, 34.11], [-1.01, 3.54, 33.94], [-0.83, 1.07, 33.1], [-3.22, 7.86, 60.4], [0.98, 5.38, 59.62], [0.97, 1.22, 59.0], [3.05, 6.12, 57.71], [-3.22, 11.23, 56.73], [0.97, 7.05, 55.97], [0.95, 4.49, 54.99], [0.97, 1.76, 53.56], [3.06, 5.31, 53.14], [-3.22, 10.52, 52.14], [0.96, 6.88, 50.93], [0.97, 4.42, 49.95], [-5.31, 7.97, 49.5], [3.05, 5.24, 48.08], [-3.22, 10.33, 47.1], [0.96, 6.22, 46.38], [0.95, 3.65, 45.39], [-5.31, 8.58, 43.97], [3.06, 4.46, 43.54], [-3.22, 9.67, 42.54], [0.96, 6.03, 41.33], [0.97, 3.57, 40.35], [3.06, 7.12, 39.9], [3.05, 4.39, 38.48], [-3.16, 9.49, 37.56], [0.97, 5.35, 36.79], [0.95, 2.78, 35.87], [-5.31, 7.65, 34.76], [-3.34, 11.16, 33.93], [-3.4, 8.68, 33.13]], "relaxed_positions_A": [[0.84, 1.77, 6.8], [0.84, 5.9, 6.8], [-3.37, 9.55, 7.54], [2.91, 5.77, 7.55], [-2.21, 7.66, 7.66], [-6.22, 7.66, 7.88], [0.11, 3.83, 8.06], [-2.47, 11.5, 8.15], [-5.65, 7.67, 10.08], [-3.1, 7.66, 10.09], [-3.1, 11.5, 10.31], [0.94, 3.83, 10.47], [0.03, 1.89, 11.22], [0.03, 5.79, 11.22], [-2.25, 9.73, 11.36], [4.03, 5.6, 11.36], [0.89, 1.77, 13.35], [0.89, 5.9, 13.35], [-3.12, 9.59, 13.49], [3.16, 5.74, 13.49], [-2.18, 7.66, 14.27], [-6.22, 7.66, 14.44], [0.05, 3.83, 14.58], [-2.49, 11.5, 14.6], [-5.63, 7.66, 16.61], [-3.09, 7.66, 16.63], [-3.08, 11.5, 16.77], [0.96, 3.83, 16.95], [0.02, 1.91, 17.73], [0.02, 5.76, 17.73], [-2.25, 9.73, 17.86], [4.03, 5.6, 17.86], [0.89, 1.77, 19.86], [0.89, 5.9, 19.86], [-3.12, 9.59, 20.0], [3.16, 5.74, 20.0], [-2.18, 7.66, 20.78], [-6.22, 7.66, 20.95], [0.05, 3.83, 21.09], [-2.49, 11.5, 21.11], [-5.63, 7.66, 23.12], [-3.09, 7.66, 23.14], [-3.08, 11.5, 23.28], [0.96, 3.83, 23.46], [0.02, 1.91, 24.24], [0.02, 5.76, 24.24], [-2.25, 9.73, 24.37], [4.03, 5.6, 24.37], [0.88, 1.79, 26.39], [0.87, 5.84, 26.37], [-3.12, 9.62, 26.5], [3.14, 5.76, 26.49], [-2.19, 7.68, 27.24], [-6.22, 7.66, 27.44], [0.08, 3.81, 27.75], [-2.56, 11.52, 27.63], [-5.6, 7.63, 29.63], [-3.04, 7.62, 29.63], [-3.03, 11.47, 29.85], [0.98, 3.66, 30.17], [-0.25, 1.78, 30.63], [-0.16, 5.54, 30.26], [-2.06, 9.68, 30.73], [4.0, 5.59, 30.95], [0.84, 9.44, 6.8], [0.84, 13.56, 6.8], [2.91, 9.55, 7.54], [-3.37, 5.77, 7.55], [4.07, 7.66, 7.66], [0.05, 7.66, 7.88], [0.11, 11.5, 8.06], [-2.47, 3.83, 8.15], [0.63, 7.67, 10.08], [3.18, 7.66, 10.09], [-3.1, 3.83, 10.31], [0.94, 11.5, 10.47], [0.03, 9.55, 11.22], [0.03, 13.45, 11.22], [4.03, 9.73, 11.36], [-2.25, 5.6, 11.36], [0.89, 9.43, 13.35], [0.89, 13.56, 13.35], [3.16, 9.59, 13.49], [-3.12, 5.74, 13.49], [4.1, 7.66, 14.27], [0.06, 7.66, 14.44], [0.05, 11.5, 14.58], [-2.49, 3.83, 14.6], [0.65, 7.66, 16.61], [3.19, 7.66, 16.63], [-3.08, 3.83, 16.77], [0.96, 11.5, 16.95], [0.02, 9.57, 17.73], [0.02, 13.42, 17.73], [4.03, 9.73, 17.86], [-2.25, 5.6, 17.86], [0.89, 9.43, 19.86], [0.89, 13.56, 19.86], [3.16, 9.59, 20.0], [-3.12, 5.74, 20.0], [4.1, 7.66, 20.78], [0.06, 7.66, 20.95], [0.05, 11.5, 21.09], [-2.49, 3.83, 21.11], [0.65, 7.66, 23.12], [3.19, 7.66, 23.14], [-3.08, 3.83, 23.28], [0.96, 11.5, 23.46], [0.02, 9.57, 24.24], [0.02, 13.42, 24.24], [4.03, 9.73, 24.37], [-2.25, 5.6, 24.37], [0.89, 9.43, 26.38], [0.89, 13.55, 26.37], [3.16, 9.62, 26.5], [-3.13, 5.75, 26.49], [4.1, 7.68, 27.23], [0.04, 7.63, 27.41], [-0.03, 11.48, 27.58], [-2.47, 3.86, 27.59], [0.68, 7.51, 29.56], [3.23, 7.56, 29.59], [-3.1, 3.88, 29.74], [0.94, 11.47, 29.94], [0.17, 9.46, 30.61], [-0.19, 13.33, 30.25], [3.82, 9.71, 30.78], [-2.29, 5.58, 30.91], [0.96, 7.85, 60.43], [-1.13, 13.04, 59.65], [-1.13, 8.87, 59.03], [0.95, 13.77, 57.74], [0.96, 11.22, 56.76], [5.15, 7.05, 56.0], [-1.15, 12.15, 55.02], [-1.13, 9.42, 53.59], [0.95, 12.97, 53.17], [0.96, 10.52, 52.17], [5.14, 6.87, 50.96], [-1.14, 12.08, 49.98], [-1.13, 7.96, 49.53], [0.94, 12.89, 48.11], [0.95, 10.33, 47.13], [-1.14, 13.88, 46.41], [-1.15, 11.3, 45.42], [-1.13, 8.57, 44.0], [0.95, 12.12, 43.57], [0.96, 9.67, 42.57], [-1.14, 13.69, 41.36], [-1.14, 11.23, 40.38], [-5.32, 7.12, 39.93], [0.94, 12.05, 38.51], [0.96, 9.52, 37.46], [-1.19, 12.99, 36.79], [-1.16, 10.47, 35.78], [-1.09, 7.75, 34.37], [0.94, 11.4, 33.88], [0.89, 9.01, 32.93], [5.14, 7.85, 60.43], [-3.22, 5.38, 59.65], [3.05, 8.87, 59.03], [-1.15, 6.11, 57.74], [-1.14, 3.56, 56.76], [-3.23, 7.05, 56.0], [-3.24, 4.49, 55.02], [3.05, 9.42, 53.59], [-1.14, 5.3, 53.17], [-1.14, 2.85, 52.17], [-3.23, 6.87, 50.96], [-3.23, 4.42, 49.98], [3.05, 7.96, 49.53], [-1.15, 5.23, 48.11], [-1.14, 2.66, 47.13], [-3.23, 6.21, 46.41], [3.04, 11.3, 45.42], [3.05, 8.57, 44.0], [-1.14, 4.45, 43.57], [-1.14, 2.0, 42.57], [-3.23, 6.02, 41.36], [3.05, 11.23, 40.38], [-1.13, 7.12, 39.93], [-1.15, 4.38, 38.51], [-1.24, 1.84, 37.54], [-3.19, 5.33, 36.78], [3.06, 10.48, 35.74], [3.02, 7.78, 34.23], [-1.01, 3.53, 33.93], [-0.86, 1.05, 33.17], [-3.23, 7.85, 60.43], [0.96, 5.38, 59.65], [0.96, 1.21, 59.03], [3.04, 6.11, 57.74], [-3.23, 11.22, 56.76], [0.96, 7.05, 56.0], [0.94, 4.49, 55.02], [0.96, 1.75, 53.59], [3.05, 5.3, 53.17], [-3.23, 10.52, 52.17], [0.95, 6.87, 50.96], [0.96, 4.42, 49.98], [-5.32, 7.96, 49.53], [3.04, 5.23, 48.11], [-3.23, 10.33, 47.13], [0.95, 6.21, 46.41], [0.94, 3.64, 45.42], [-5.32, 8.57, 44.0], [3.05, 4.45, 43.57], [-3.23, 9.67, 42.57], [0.95, 6.02, 41.36], [0.96, 3.57, 40.38], [3.05, 7.12, 39.93], [3.04, 4.38, 38.51], [-3.15, 9.5, 37.56], [0.97, 5.34, 36.8], [0.96, 2.79, 35.84], [-5.32, 7.66, 34.86], [-3.35, 11.14, 33.93], [-3.4, 8.63, 33.2]], "largest_force_eV_per_A": 0.02}, "run_times": ["structure search with the learned potential PET-MAD and D3 (218 atoms): 447 s on 16 vCPUs (AMD EPYC).", "r²SCAN+rVV10 potentials and edges of a bulk crystal in our DFT code, 2 runs (10 to 16 atoms): 6 to 12 s each on 16 vCPUs (AMD EPYC).", "HSE06 band edges of a bulk crystal in our DFT code, 2 runs (10 to 16 atoms): 14 to 19 s each on 16 vCPUs (AMD EPYC).", "r²SCAN+rVV10 relaxation of a slab in our DFT code, 3 runs (90 to 218 atoms): 106 to 856 s each on 16 vCPUs (Intel Xeon).", "r²SCAN+rVV10 single point of a slab in our DFT code, 3 runs (90 to 218 atoms): 89 to 590 s each on 16 vCPUs (Intel Xeon)."]}